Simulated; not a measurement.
{"property": "nucleation of a metal on a surface: a small cluster, flat against heaped", "metal": "Ag", "atoms": 5, "substrate": "hydroxylated monoclinic HfO₂(-111), with 2.3 terminal OH and 2.3 bridging OH per nm²", "series": ["Ag clusters on hydroxylated monoclinic HfO₂(-111), with 2.3 terminal OH and 2.3 bridging OH per nm², by the number of atoms", "Clusters of 5 atoms on hydroxylated monoclinic HfO₂(-111), with 2.3 terminal OH and 2.3 bridging OH per nm², by the metal", "Clusters of 5 Ag atoms, by the substrate"], "slab": "The slab was cut from the bulk crystal, with 3 trilayers, of which the lowest is held. Water was split on it, at places that were sought with the learned potential PET-MAD and ranked in r²SCAN+rVV10. Its back has the same ending, which is held too. Its cell has 126 atoms. A terminal OH can lean over to bridge two Hf at almost no change of energy, so an adsorbate can move it. On the like face of ZrO₂ every OH is bridging.", "method": "Plane-wave PAW DFT, with a dipole correction, a 2×2 k-mesh and 0.03 eV of Gaussian smearing, from which the energies are extrapolated to none. r²SCAN+rVV10 (cutoff 570 eV) chose the structures. PBEsol (510 eV) and rev-vdW-DF2 (510 eV) relaxed those again wherever they give a value, with no wider search. All are on r²SCAN+rVV10's lattice. In the DFT code each final energy had a search for lower electronic states with collinear spins, which doesn't try every magnetic order. There is no spin–orbit, zero-point or thermal term, and no vibrations were calculated. The free atom is in each method's lowest state, which needn't be the real atom's.", "search": "The learned potentials PET-MAD-S v1.6.0 and PET-OMat-S v1.0.0 (with D3) and a third one relaxed 490 random, grown and altered starts, and any that split or came within 4.3 Å of its periodic image was dropped. r²SCAN+rVV10 at 450 eV on a 1×1 k-mesh shifted off Γ began to relax 22 of their low structures, and went on with 8, of which 4 had the full settings. A potential also chose some of the relaxations' steps, but every structure here ends on DFT's own forces (at most 0.06 eV/Å, or 0.08 in the other relaxed methods).", "definitions": "A cluster is heaped if an atom sits on top of others, or stands over 1.2 Å above one and clearly further from the slab, so an upright one counts. Any other is called flat, and can be tilted, puckered or even three-dimensional. Either may be a saddle. One under which a bond of the slab has parted counts apart, as reacted. Reactions, alloying and defects weren't searched for. But for their difference, the energies are of the lower of flat and heaped, and a positive binding is a gain.", "known_errors": "This method missed our own marks against measurements. In r²SCAN+rVV10, dimers' binding on metals had a median error of 47% (0.09 eV; always guessing the measured median gives 34%), too strong in 6 of 14, with the right sign in 10 of 11 changes over 0.1 eV. Lone atoms' binding, nearly all on metals, had a median error of 26% (0.53 eV; always guessing the measured median gives 15%), too strong in 21 of 26, with the right sign in 48 of 62 changes over 0.1 eV. Whether the flat cluster of six is the lower gave the observed wetting in 50 of 59 pairs, and wrongly said 'wets' in 9 and 'does not wet' in 0, while guessing that metals alone are wetted gets 50. No nitride, silica or passivated face was among these. A search of twice the effort from another seed, on 25 random pairs of this sort, ended over 0.1 eV lower for 8 of 129 structures and as much higher for 1 (by at most 1.2 eV, or 11% of that one's binding against free atoms). It found 6 forms that the first hadn't, and missed 3. With a denser mesh (and a metal one layer thicker) or a wider sheet, the binding per atom of 12 clusters of four against free atoms moved by at most 0.09 eV (2%). Heaped less flat moved by at most 0.11 eV (10% of its mean size), but for one case whose new search missed the lowest heap, by 2.0 eV.", "energies_eV": {"heaped less flat, for the whole cluster (positive if flat is lower)": {"r²SCAN+rVV10": 0.25, "PBEsol": 0.17, "rev-vdW-DF2": 0.19}, "binding per atom, against lone adatoms": {"r²SCAN+rVV10": 1.08, "PBEsol": 1.19, "rev-vdW-DF2": 1.04}, "binding of the last atom, against a lone adatom": {"r²SCAN+rVV10": 1.11, "PBEsol": 1.2, "rev-vdW-DF2": 1.07}, "energy per atom over the bulk metal": {"r²SCAN+rVV10": 1.22, "PBEsol": 1.26, "rev-vdW-DF2": 1.11}, "binding per atom, against free atoms": {"r²SCAN+rVV10": 1.95, "PBEsol": 1.83, "rev-vdW-DF2": 1.66}, "binding against two clusters, of 3 and 2 atoms": {"r²SCAN+rVV10": 0.91, "PBEsol": 1.04, "rev-vdW-DF2": 0.86}}, "agreement_on_the_sign": {"heaped less flat, for the whole cluster (positive if flat is lower)": "all 3 methods agree", "binding per atom, against lone adatoms": "all 3 methods agree"}, "structures_in_r²SCAN+rVV10": {"surface_cell_ang": [[11.87, 0.0], [-4.94, 11.03]], "flat": {"shape": "planar", "raised_atoms": 0, "distances_between_neighbours_ang": [2.65, 2.66, 2.68, 2.69, 2.71, 2.71, 2.9], "each_atom's_nearest_in_the_slab_ang": ["O 2.36, O 2.54", "O 2.32", "H 2.75, O 2.92", "O 2.42, H 2.51, H 2.63", "H 2.92, O 2.94, Hf 2.98, H 3.28, O 3.36"], "heights_over_the_clean_slab's_highest_atom_but_H_ang": [0.87, 1.02, 1.56, 1.09, 1.37], "largest_move_of_a_slab_atom_but_H_ang": 1.35, "bader_charge_e": 0.13, "atoms'_Hirshfeld_moments_muB": [0.0, -0.1, -0.2, -0.2, -0.2], "moment_of_the_cell_muB": -1.0, "highest_filled_and_lowest_empty_level_on_the_mesh_from_the_vacuum_eV": [-3.98, -3.41], "binding_within_the_cluster_lifted_off_and_frozen_eV": 6.87, "binding_of_that_frozen_cluster_to_the_slab_eV": 2.88, "distance_to_its_periodic_image_ang": 7.8, "atoms_from_its_middle_ang": ["Ag 0.25 2.75 -0.31", "Ag 1.91 0.66 -0.17", "Ag -0.73 0.38 0.38", "Ag -2.06 -1.87 -0.09", "Ag 0.64 -1.93 0.19"], "nearest_slab_atoms_ang": ["O 3.88 -0.15 -1.09", "O -1.11 4.50 -1.15", "O -2.37 -4.03 -1.14", "H -1.51 -4.23 -0.75", "O 0.65 3.55 -2.68", "H -3.09 0.36 -1.03", "O -0.22 -0.06 -2.46", "H 3.13 -2.03 -1.34", "H 4.69 -0.15 -0.57", "O 2.64 -2.73 -1.81", "Hf 0.86 -1.89 -2.78", "H -1.77 4.98 -0.64", "O 2.16 -0.31 -3.06", "O -3.23 -1.59 -2.94", "Hf 1.03 1.51 -3.04", "O -3.07 0.95 -1.80", "O 3.06 2.09 -2.98"]}, "heaped": {"shape": "three-dimensional", "raised_atoms": 1, "distances_between_neighbours_ang": [2.62, 2.62, 2.66, 2.67, 2.68, 2.69], "each_atom's_nearest_in_the_slab_ang": ["O 2.28", "H 2.36", "O 2.67", "O 2.25", "O 2.33, H 2.45"], "heights_over_the_clean_slab's_highest_atom_but_H_ang": [0.95, 2.45, 1.37, 0.95, 0.92], "largest_move_of_a_slab_atom_but_H_ang": 0.92, "bader_charge_e": 0.13, "atoms'_Hirshfeld_moments_muB": [0.0, -0.3, -0.1, 0.0, -0.1], "moment_of_the_cell_muB": -1.0, "highest_filled_and_lowest_empty_level_on_the_mesh_from_the_vacuum_eV": [-3.91, -3.24], "binding_within_the_cluster_lifted_off_and_frozen_eV": 6.41, "binding_of_that_frozen_cluster_to_the_slab_eV": 3.09, "distance_to_its_periodic_image_ang": 7.3, "atoms_from_its_middle_ang": ["Ag 0.55 2.34 -0.38", "Ag -2.21 -0.43 1.12", "Ag 0.25 -0.29 0.04", "Ag 2.65 0.77 -0.38", "Ag -1.24 -2.40 -0.41"], "nearest_slab_atoms_ang": ["O 4.39 -0.38 -1.23", "O -0.92 3.86 -1.22", "O -1.90 -4.44 -1.31", "H -2.58 0.22 -1.12", "H -1.05 -4.77 -0.99", "O 1.05 3.30 -2.79", "O 0.20 -0.31 -2.63", "H -1.70 4.10 -0.70", "H 5.23 -0.42 -0.78", "O 3.48 1.82 -3.14", "Hf 1.45 1.26 -3.19", "O 2.59 -0.58 -3.19", "O -2.80 -1.88 -3.10", "Hf -1.70 -3.72 -3.29", "O 0.37 -4.14 -2.71", "O -2.63 0.68 -1.98", "H 3.49 -2.31 -1.44"]}}, "lone_adatom": {"binding_against_the_free_atom_eV": {"r²SCAN+rVV10": 0.87, "PBEsol": 0.65, "rev-vdW-DF2": 0.62}, "in_r²SCAN+rVV10": {"each_atom's_nearest_in_the_slab_ang": ["O 2.34"], "heights_over_the_clean_slab's_highest_atom_but_H_ang": [0.89], "largest_move_of_a_slab_atom_but_H_ang": 0.14, "bader_charge_e": 0.05, "atoms'_Hirshfeld_moments_muB": [0.7], "moment_of_the_cell_muB": 1.0, "highest_filled_and_lowest_empty_level_on_the_mesh_from_the_vacuum_eV": [-4.43, -3.23]}}, "free_atom's_unpaired_electrons": {"r²SCAN+rVV10": 1.0, "PBEsol": 1.0, "rev-vdW-DF2": 1.0, "HSE06+D3(BJ)": 1.0}, "bulk_metal_cohesive_energy_eV": {"r²SCAN+rVV10": 3.17, "PBEsol": 3.09, "rev-vdW-DF2": 2.77}, "clean_slab_in_r²SCAN+rVV10": {"band_edges_from_the_vacuum_on_a_2x2_mesh_through_Gamma_eV": [-7.01, -2.15]}, "other_runs": "Those of the lone adatom, the clean slab and the other references are in this pair's record of two atoms, and each smaller cluster's in its own.", "run_times": ["relaxations with a learned potential, and not DFT, 5 runs (131 atoms): 2 to 27 s each on one shared H100.", "search for a cluster's structures on the learned potential PET-MAD-S v1.6.0 (131 atoms): 918 s on 8 vCPUs (AMD EPYC).", "search for a cluster's structures on the learned potential PET-OMat-S v1.0.0 (131 atoms): 802 s on 8 vCPUs (Intel Xeon).", "r²SCAN+rVV10 points of a first look at a cluster, in the DFT code, 12 runs (131 atoms): 163 to 658 s each on 8 vCPUs (AMD EPYC, Intel Xeon).", "r²SCAN+rVV10 points of a first look at a cluster (first steps chosen on PET-MAD-S v1.6.0, corrected to them), in the DFT code, 5 runs (131 atoms): 268 to 622 s each on 8 vCPUs (AMD EPYC, Intel Xeon).", "r²SCAN+rVV10 points of a first look at a cluster (first steps chosen on PET-OMat-S v1.0.0, corrected to them), in the DFT code, 5 runs (131 atoms): 222 to 503 s each on 8 vCPUs (AMD EPYC, Intel Xeon).", "r²SCAN+rVV10 points that relax a cluster, in the DFT code, 2 runs (131 atoms): 267 to 556 s each on 8 vCPUs (AMD EPYC, Intel Xeon).", "r²SCAN+rVV10 points that relax a cluster (first steps chosen on PET-MAD-S v1.6.0, corrected to them), in the DFT code, 3 runs (131 atoms): 211 to 448 s each on 8 vCPUs (AMD EPYC).", "r²SCAN+rVV10 points that relax a cluster (first steps chosen on PET-OMat-S v1.0.0, corrected to them), in the DFT code, 3 runs (131 atoms): 338 to 1,157 s each on 8 vCPUs (AMD EPYC, Intel Xeon).", "r²SCAN+rVV10 points that relax a cluster, with the search for lower states (first steps chosen on PET-MAD-S v1.6.0, corrected to them), in the DFT code, 2 runs (131 atoms): 788 to 2,845 s each on 16 vCPUs (AMD EPYC, Intel Xeon).", "r²SCAN+rVV10 points that relax a cluster, with the search for lower states (first steps chosen on PET-OMat-S v1.0.0, corrected to them), in the DFT code (131 atoms): 2,700 s on 16 vCPUs (Intel Xeon).", "r²SCAN+rVV10 points that relax a cluster, with the search for lower states, in the DFT code (131 atoms): 1,160 s on 16 vCPUs (AMD EPYC).", "PBEsol points that relax a cluster, with the search for lower states (first steps chosen on PET-MAD-S v1.6.0, corrected to them), in the DFT code, 2 runs (131 atoms): 605 to 836 s each on 16 vCPUs (Intel Xeon).", "rev-vdW-DF2 points that relax a cluster, with the search for lower states (first steps chosen on PET-MAD-S v1.6.0, corrected to them), in the DFT code, 2 runs (131 atoms): 634 to 659 s each on 16 vCPUs (AMD EPYC).", "r²SCAN+rVV10 single points of a cluster lifted off its slab, with the search for lower states, in the DFT code, 2 runs (5 atoms): 244 to 255 s each on 8 vCPUs (AMD EPYC 9755)."]}